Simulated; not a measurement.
{"property": "wetting of a surface by a metal: the energies of its first pseudomorphic layers", "metal": "Ni", "substrate": "graphene", "series": ["Whole layers on graphene, by the metal", "Whole layers of Ni, by the substrate"], "slab": "It's one free-standing layer. Its cell has 2 atoms.", "method": "Plane-wave PAW DFT, with a dipole correction, a 19×19 k-mesh and 0.15 eV of Gaussian smearing, from which the energies are extrapolated to none. r²SCAN+rVV10 (cutoff 510 eV) chose the structures. PBEsol (420 eV) and rev-vdW-DF2 (420 eV) relaxed those again wherever they give a value, with no wider search. Each of these has its own lattice constant. In the DFT code each final energy had a search for lower electronic states with collinear spins, which doesn't try every magnetic order. There is no spin–orbit, zero-point or thermal term, and no vibrations were calculated. The free atom is in each method's lowest state, which needn't be the real atom's.", "search": "Each layer has one atom in the face's smallest cell. It was relaxed from several symmetric places on each of the lowest stacks so far. Each method then relaxed the best again from a shifted start with no symmetry, while the other places may be saddles. Structures in which the metal tears the sheet weren't searched for, and can lie lower. The face's smallest cell allows nothing with a longer period, such as a slightly denser or looser layer, a dislocation, a ripple, or an alloy or antiferromagnetic order within a layer, any of which could lie lower. The clean face is unreconstructed too, which favours wetting where the real one reconstructs.", "definitions": "A layer's energy is the best stack's with it less the best without it, for each atom, over the unstrained bulk metal. If the first is negative, a whole layer is lower than large islands on this bare surface, so the metal wets it in equilibrium. If it's positive, this pseudomorphic layer alone doesn't wet.", "known_errors": "This method missed our own mark against measurements. In r²SCAN+rVV10 the first layer's sign gave the observed growth in 29 of 35 pairs, and wrongly said 'wets' in 1 and 'does not wet' in 5, while guessing that metals alone are wetted gets 29. Most of the latter misses are cobalt's. Real growth needn't be in equilibrium, and no nitride or carbide was among those pairs. On twelve of their own faces, metals' layers, which should be zero, were within 0.04 eV of it (about 1% of their cohesive energies). The smallest cell can hold a layer that isn't stable. ", "doubts": ["Some of these results are doubtful; see the notes after them."], "layers'_energies_over_the_bulk_metal_eV": {"layer 1": {"r²SCAN+rVV10": 1.38, "PBEsol": 1.5, "rev-vdW-DF2": 1.31}, "layer 2": {"r²SCAN+rVV10": 0.05, "PBEsol": -0.03, "rev-vdW-DF2": 0.01}, "layer 3": {"r²SCAN+rVV10": -0.01, "PBEsol": 0.02, "rev-vdW-DF2": 0.03}}, "agreement_on_the_sign": {"layer 1": "all 3 methods agree", "layer 2": "too close to tell, as a value is within 0.04 eV of zero", "layer 3": "too close to tell, as a value is within 0.04 eV of zero"}, "first_layer's_change_of_the_surface_energy_J_per_m2": {"r²SCAN+rVV10": 4.22, "PBEsol": 4.58, "rev-vdW-DF2": 4.0}, "first_layer's_binding_against_free_atoms_eV": {"r²SCAN+rVV10": 3.47, "PBEsol": 3.96, "rev-vdW-DF2": 3.56}, "free_atom's_unpaired_electrons": {"r²SCAN+rVV10": 2.0, "PBEsol": 2.0, "rev-vdW-DF2": 2.0}, "bulk_metal_cohesive_energy_eV": {"r²SCAN+rVV10": 4.85, "PBEsol": 5.46, "rev-vdW-DF2": 4.88}, "in_r²SCAN+rVV10": {"surface_cell_ang": [[2.455, 0.0], [1.227, 2.126]], "bulk_metal": "fcc, with a = 3.466 Å", "principal_strains_of_the_layers_percent": {"against its own fcc (111)": [0.2, 0.2]}, "clean_slab": {"work_function_eV": 4.27}, "with 1 layer": {"neighbours_beneath_from_the_first_layer_up": ["1 C at 3.25 Å, 2 C at 3.54 Å and 1 C at 3.55 Å, and straight above C at a depth of 3.25 Å"], "top_layer's_other_places_over_this_one_eV": {"6 C at 3.73 Å": 0.02}, "bader_charges_from_the_first_layer_up_e": [0.01], "Hirshfeld_moments_from_the_first_layer_up_muB": [0.94], "top_layer's_d_band_centre_within_-10_to_8_eV_of_the_Fermi_level_eV": -1.83, "work_function_eV": 4.63, "atoms_ang": ["C 0.003 -0.002 1.564", "C 1.230 0.707 1.564", "Ni 1.222 0.712 4.812"]}, "with 2 layers": {"neighbours_beneath_from_the_first_layer_up": ["1 C at 3.07 Å and 3 C at 3.38 Å, and straight above C at a depth of 3.07 Å", "3 Ni at 2.43 Å, and straight above C at a depth of 5.04 Å"], "bader_charges_from_the_first_layer_up_e": [-0.01, 0.03], "Hirshfeld_moments_from_the_first_layer_up_muB": [0.81, 0.8], "top_layer's_d_band_centre_within_-10_to_8_eV_of_the_Fermi_level_eV": -1.92, "work_function_eV": 5.37, "atoms_ang": ["C -0.001 0.001 1.650", "C 1.226 0.710 1.652", "Ni 1.226 0.709 4.720", "Ni 3.681 2.126 6.690"]}, "with 3 layers": {"neighbours_beneath_from_the_first_layer_up": ["1 C at 3.15 Å and 3 C at 3.46 Å, and straight above C at a depth of 3.15 Å", "3 Ni at 2.44 Å", "3 Ni at 2.43 Å, and straight above C at a depth of 7.11 Å"], "bader_charges_from_the_first_layer_up_e": [-0.03, 0.09, -0.04], "Hirshfeld_moments_from_the_first_layer_up_muB": [0.76, 0.81, 0.78], "top_layer's_d_band_centre_within_-10_to_8_eV_of_the_Fermi_level_eV": -1.89, "work_function_eV": 4.9, "atoms_ang": ["C -0.002 -0.002 1.595", "C 1.226 0.707 1.596", "Ni 1.226 0.712 4.748", "Ni 2.454 1.420 6.730", "Ni 3.681 2.129 8.708"]}}, "notes_on_the_results": {"doubts": ["The program questioned the state or energy of the free atom in rev-vdW-DF2 (unfinished_search)."]}, "run_times": ["r²SCAN+rVV10 scan of a sheet's lattice constant in the DFT code (2 atoms): 6 s on 8 vCPUs (AMD EPYC).", "r²SCAN+rVV10 relaxation of a clean slab (2 atoms): 10 s on 16 vCPUs (AMD EPYC).", "r²SCAN+rVV10 relaxation of whole layers, with the search for lower states, in the DFT code, 20 runs (3 to 5 atoms): 79 to 305 s each on 8 vCPUs (AMD EPYC).", "r²SCAN+rVV10 relaxation of whole layers from a shifted start, with no symmetry, in the DFT code, 3 runs (3 to 5 atoms): 30 to 78 s each on 8 vCPUs (AMD EPYC).", "PBEsol scan of a sheet's lattice constant in the DFT code (2 atoms): 5 s on 8 vCPUs (AMD EPYC).", "PBEsol relaxation of a clean slab (2 atoms): 3 s on 16 vCPUs (AMD EPYC).", "PBEsol relaxation of whole layers, with the search for lower states, in the DFT code, 3 runs (3 to 5 atoms): 24 to 41 s each on 8 vCPUs (AMD EPYC).", "PBEsol relaxation of whole layers from a shifted start, with no symmetry, in the DFT code, 3 runs (3 to 5 atoms): 11 to 14 s each on 8 vCPUs (AMD EPYC).", "rev-vdW-DF2 scan of a sheet's lattice constant in the DFT code (2 atoms): 8 s on 8 vCPUs (AMD EPYC).", "rev-vdW-DF2 relaxation of a clean slab (2 atoms): 3 s on 16 vCPUs (AMD EPYC).", "rev-vdW-DF2 relaxation of whole layers, with the search for lower states, in the DFT code, 3 runs (3 to 5 atoms): 22 to 50 s each on 8 vCPUs (AMD EPYC).", "rev-vdW-DF2 relaxation of whole layers from a shifted start, with no symmetry, in the DFT code, 3 runs (3 to 5 atoms): 11 to 24 s each on 8 vCPUs (AMD EPYC).", "r²SCAN+rVV10 single point of a clean slab, with the search for lower states, in the DFT code (2 atoms): 11 s on 16 vCPUs (AMD EPYC).", "r²SCAN+rVV10 states of a free atom in the DFT code (1 atoms): 150 s on 8 vCPUs (AMD EPYC).", "r²SCAN+rVV10 relaxation of a bulk metal in the DFT code (1 atoms): 9 s on 8 vCPUs (AMD EPYC).", "PBEsol single point of a clean slab, with the search for lower states, in the DFT code (2 atoms): 7 s on 16 vCPUs (AMD EPYC).", "PBEsol states of a free atom in the DFT code (1 atoms): 58 s on 8 vCPUs (AMD EPYC).", "PBEsol relaxation of a bulk metal in the DFT code (1 atoms): 9 s on 8 vCPUs (AMD EPYC).", "rev-vdW-DF2 single point of a clean slab, with the search for lower states, in the DFT code (2 atoms): 8 s on 16 vCPUs (AMD EPYC).", "rev-vdW-DF2 states of a free atom in the DFT code (1 atoms): 288 s on 8 vCPUs (AMD EPYC).", "rev-vdW-DF2 relaxation of a bulk metal in the DFT code (1 atoms): 9 s on 8 vCPUs (AMD EPYC)."]}